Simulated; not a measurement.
{"title": "Ordered monolayers of R–C≡CH (R = octyl) on bare RuAl(110)", "method": "Plane-wave PAW DFT in VASP 6.6.1, at 0 K with no vibrations. rev-vdW-DF2 relaxed the structures, and r²SCAN+rVV10, optB88-vdW and BEEF-vdW are single points on those. The three vdW-DFs use VASP's recommended PAW datasets at 500 eV, and r²SCAN+rVV10 harder ones at 600 eV. The single points have real-space projectors, a dipole correction and on a metal a finer mesh of k-points than the relaxations. Smearing is Gaussian, of 0.15 eV on a metal and otherwise 0.03, and energies are extrapolated to none. At each density, rigid molecules with extended chains were packed from random starts, the learned potential PET-MAD-S with D3 relaxed and varied the best of those, and DFT relaxed the lowest few. The free molecule is the lowest of up to four conformers, with its chain extended.", "known_errors": "This kind of calculation missed our marks against measured monolayers, each of which was compared at its measured density, or else at the one with the lowest energy per molecule. For 33 layers the change of work function was off by 0.5 to 0.6 eV (69 to 87%, by the functional), mostly too negative, which is about as poor as guessing one value. Only 8 of those were measured from a clean face, and there rev-vdW-DF2 was off by 0.4 eV (56%). The tilts of 22 were off by 23° (109%), mostly too large. The thicknesses of 13 were off by 18%, and the densities of 18 by 19%, both mostly too small. The energies are unchecked. A second, harder search of 55 random layers found a packing over 0.1 eV lower for 3 of them, by up to 0.3 eV (16%). It moved their changes of work function, which depend strongly on the packing, by about 0.14 eV (12%) on average, and by up to 1.6 eV. Finer k-points moved 16 layers' energies by at most 0.02 eV (0.3% on average). The layer is a perfect crystal with at most three molecules in its cell, on a flat face. So small a cell can space the heads unevenly, which overstates a layer's crowding. A real layer has disordered chains, domains and pinholes, and may rebuild the face, as thiolates do on Cu, Ag and Au by binding adatoms. The search started from the stated form of the head, with acidic protons free to move, so another form may be lower. No barrier to forming the layer, or to its falling apart, was calculated. The energies leave out the entropy that a gas loses on binding, and any solvent, so they don't by themselves say which density forms. ", "face": {"name": "bare RuAl(110)", "made": "The slab was cut from the bulk crystal, with 4 atomic layers. The lowest 2 are held at the bulk's places. It keeps the lattice constants of r²SCAN+rVV10, and was relaxed again in each layer's own cell.", "caveat": "In r²SCAN+rVV10 this slab is slightly lower with weak magnetic moments, which may be an artefact of the functional."}, "molecule": {"formula": "C₁₀H₁₈", "smiles": "C#CCCCCCCCC", "R": "octyl"}, "equation": "R–C≡CH → RCC* + ½ H₂", "notation": "* marks what is on the face, and a negative energy is downhill from the clean face and the gas. A tilt is from the face's normal, and the thickness runs from the clean face's highest atom to each molecule's highest, both other than H, and is averaged over the cell's molecules. The change of work function is that of the vacuum level over the face, against that under the slab.", "layers": [{"molecules_per_nm²": 5.32, "area_per_molecule_Å²": 18.8, "molecules_in_the_cell": 2, "k_points": "6×8", "energy_of_the_equation_per_molecule_eV": {"rev-vdW-DF2": -2.7, "r²SCAN+rVV10": -2.87, "optB88-vdW": -2.81, "BEEF-vdW": -2.19}, "energy_per_area_in_rev-vdW-DF2_eV_per_nm²": -14.4, "change_of_work_function_eV": {"rev-vdW-DF2": -1.31, "r²SCAN+rVV10": -1.36, "optB88-vdW": -1.26, "BEEF-vdW": -1.19}, "work_function_of_the_clean_slab_eV": {"rev-vdW-DF2": 4.95, "r²SCAN+rVV10": 4.81, "optB88-vdW": 4.91, "BEEF-vdW": 4.91}, "tilt_of_each_tail_degrees": [5, 3], "thickness_Å": 12.0, "gauche_bonds_within_the_cell's_tails": 0, "each_molecule's_bonds_to_the_face_Å": ["C–Ru 1.97, C–Ru 2.07, C–Ru 2.08, C–Al 2.37", "C–Al 1.96, C–Ru 2.06, C–Ru 2.16, C–Ru 2.18, C–Ru 2.20, C–Al 2.28"], "packings_relaxed_with_the_potential": 80, "DFT's_other_packings_above_it_eV_per_molecule": [0.22]}, {"molecules_per_nm²": 3.99, "area_per_molecule_Å²": 25.1, "molecules_in_the_cell": 1, "k_points": "9×9", "energy_of_the_equation_per_molecule_eV": {"rev-vdW-DF2": -2.87, "r²SCAN+rVV10": -3.07, "optB88-vdW": -2.97, "BEEF-vdW": -2.3}, "energy_per_area_in_rev-vdW-DF2_eV_per_nm²": -11.5, "change_of_work_function_eV": {"rev-vdW-DF2": -0.76, "r²SCAN+rVV10": -0.78, "optB88-vdW": -0.71, "BEEF-vdW": -0.65}, "work_function_of_the_clean_slab_eV": {"rev-vdW-DF2": 4.96, "r²SCAN+rVV10": 4.81, "optB88-vdW": 4.92, "BEEF-vdW": 4.91}, "tilt_of_each_tail_degrees": [44], "thickness_Å": 9.1, "gauche_bonds_within_the_cell's_tails": 0, "each_molecule's_bonds_to_the_face_Å": ["C–Al 1.92, C–Ru 2.13, C–Ru 2.14, C–Al 2.16, C–Ru 2.21, C–Ru 2.23"], "packings_relaxed_with_the_potential": 61, "DFT's_other_packings_above_it_eV_per_molecule": [0.27]}, {"molecules_per_nm²": 3.19, "area_per_molecule_Å²": 31.3, "molecules_in_the_cell": 2, "k_points": "4×8", "energy_of_the_equation_per_molecule_eV": {"rev-vdW-DF2": -2.69, "r²SCAN+rVV10": -2.85, "optB88-vdW": -2.77, "BEEF-vdW": -2.05}, "energy_per_area_in_rev-vdW-DF2_eV_per_nm²": -8.6, "change_of_work_function_eV": {"rev-vdW-DF2": -1.06, "r²SCAN+rVV10": -1.11, "optB88-vdW": -1.02, "BEEF-vdW": -0.96}, "work_function_of_the_clean_slab_eV": {"rev-vdW-DF2": 4.96, "r²SCAN+rVV10": 4.82, "optB88-vdW": 4.92, "BEEF-vdW": 4.91}, "tilt_of_each_tail_degrees": [56, 60], "thickness_Å": 7.7, "gauche_bonds_within_the_cell's_tails": 0, "each_molecule's_bonds_to_the_face_Å": ["C–Ru 1.93, C–Ru 2.05, C–Ru 2.14", "C–Ru 1.95, C–Ru 2.06, C–Ru 2.16, C–Al 2.29"], "packings_relaxed_with_the_potential": 80, "DFT's_other_packings_above_it_eV_per_molecule": [0.02, 0.07]}], "between_the_densities": {"molecules_per_nm²_with_the_lowest_energy_per_molecule": {"rev-vdW-DF2": 3.99, "r²SCAN+rVV10": 3.99, "optB88-vdW": 3.99, "BEEF-vdW": 3.99}, "one_density_is_within_0.05_eV_of_the_lowest_in_every_method": true, "energy_of_each_added_molecule_eV": {"from 3.19 to 3.99 per nm²": {"rev-vdW-DF2": -3.6, "r²SCAN+rVV10": -4.0, "optB88-vdW": -3.8, "BEEF-vdW": -3.3}, "from 3.99 to 5.32 per nm²": {"rev-vdW-DF2": -2.2, "r²SCAN+rVV10": -2.3, "optB88-vdW": -2.3, "BEEF-vdW": -1.9}}, "note": "An added molecule's energy is a small difference between two layers, which magnifies their errors several times."}, "structure_of_one_layer": {"molecules_per_nm²": 5.32, "cell_Å": [[-5.954, 4.21, 0.0], [-2.977, -4.21, 0.0], [0.0, 0.0, 36.0]], "atoms_Å": ["Ru -2.98 2.10 1.00 held", "Al -1.49 0.00 1.00 held", "Ru -2.98 0.00 3.10 held", "Al -4.47 -2.10 3.10 held", "Ru -2.98 2.11 5.23", "Al -4.47 -0.01 5.19", "Ru -5.90 -0.11 7.56", "Al -4.48 2.07 7.28", "Ru -2.98 -2.10 1.00 held", "Al -7.44 0.00 1.00 held", "Ru 0.00 0.00 3.10 held", "Al -1.49 -2.10 3.10 held", "Ru -2.95 -2.07 5.26", "Al -1.46 0.03 5.16", "Ru -2.96 -0.00 7.38", "Al -4.46 -2.22 7.28", "Ru -5.95 2.10 1.00 held", "Al -4.47 0.00 1.00 held", "Ru -5.95 0.00 3.10 held", "Al -4.47 2.10 3.10 held", "Ru -5.97 2.07 5.26", "Al -7.46 -0.00 5.19", "Ru -2.89 -4.24 7.35", "Al -1.43 -2.01 7.43", "C -4.42 -0.42 8.82", "C -3.23 -0.44 9.39", "C -2.51 -0.53 10.68", "C -3.43 -0.79 11.88", "C -2.66 -0.72 13.20", "C -3.55 -0.91 14.43", "C -2.78 -0.77 15.75", "C -3.67 -0.91 16.99", "C -2.90 -0.75 18.30", "C -3.80 -0.84 19.53", "H -1.74 -1.32 10.60", "H -1.95 0.41 10.82", "H -4.24 -0.04 11.89", "H -3.91 -1.77 11.77", "H -2.15 0.26 13.28", "H -1.86 -1.49 13.20", "H -4.03 -1.91 14.39", "H -4.37 -0.17 14.41", "H -1.97 -1.52 15.79", "H -2.29 0.22 15.77", "H -4.48 -0.16 16.94", "H -4.16 -1.90 16.97", "H -2.11 -1.52 18.36", "H -2.38 0.23 18.29", "H -4.56 -0.04 19.52", "H -3.22 -0.73 20.46", "H -4.33 -1.80 19.57", "C -4.53 4.94 8.73", "C -4.53 3.59 8.98", "C -4.50 2.85 10.29", "C -4.56 3.76 11.52", "C -4.51 2.97 12.82", "C -4.63 3.82 14.08", "C -4.58 2.99 15.37", "C -4.74 3.81 16.64", "C -4.68 2.97 17.92", "C -4.86 3.80 19.19", "H -5.35 2.13 10.32", "H -3.58 2.23 10.34", "H -3.72 4.48 11.48", "H -5.48 4.37 11.48", "H -3.56 2.39 12.86", "H -5.32 2.21 12.81", "H -5.59 4.38 14.05", "H -3.82 4.57 14.10", "H -5.38 2.22 15.33", "H -3.62 2.43 15.40", "H -3.95 4.59 16.68", "H -5.70 4.36 16.61", "H -5.47 2.19 17.87", "H -3.72 2.43 17.95", "H -4.08 4.58 19.27", "H -4.80 3.18 20.09", "H -5.84 4.31 19.20"]}, "run_times": ["rev-vdW-DF2 relaxation of a molecule in VASP, with the learned potential PET-MAD-S choosing the steps (28 atoms): 249 s on 32 vCPUs (AMD EPYC).", "single points of a molecule in VASP, in rev-vdW-DF2, optB88-vdW, BEEF-vdW (28 atoms): 320 s on 32 vCPUs (AMD EPYC).", "single points of a molecule in VASP, in r²SCAN+rVV10 (28 atoms): 280 s on 32 vCPUs (AMD EPYC).", "rev-vdW-DF2 relaxation of a molecule in VASP, with the learned potential PET-MAD-S choosing the steps (2 atoms): 160 s on 8 vCPUs (AMD EPYC).", "single points of a molecule in VASP, in rev-vdW-DF2, optB88-vdW, BEEF-vdW (2 atoms): 206 s on 8 vCPUs (AMD EPYC).", "single points of a molecule in VASP, in r²SCAN+rVV10 (2 atoms): 183 s on 8 vCPUs (AMD EPYC).", "search over packings with the learned potential PET-MAD-S and D3, 2 runs (78 to 94 atoms): 415 to 422 s each on 32 vCPUs (Intel Xeon).", "rev-vdW-DF2 relaxation in VASP, with the learned potential PET-MAD-S choosing the steps, 6 runs (78 to 94 atoms): 1,366 to 2,317 s each on 32 vCPUs (AMD EPYC, Intel Xeon).", "rev-vdW-DF2 relaxation in VASP, with the learned potential PET-MAD-S choosing the steps, 12 runs (16 to 43 atoms): 438 to 2,068 s each on 16 vCPUs (AMD EPYC, Intel Xeon).", "single points in VASP, in rev-vdW-DF2, optB88-vdW, BEEF-vdW, 3 runs (78 to 94 atoms): 2,251 to 5,926 s each on 32 vCPUs (AMD EPYC, Intel Xeon).", "single points in VASP, in r²SCAN+rVV10, 6 runs (16 to 94 atoms): 1,133 to 5,394 s each on 32 vCPUs (AMD EPYC, Intel Xeon).", "single points in VASP, in rev-vdW-DF2, with spin, 2 runs (78 to 94 atoms): 713 to 981 s each on 32 vCPUs (AMD EPYC, Intel Xeon).", "single points in VASP, in rev-vdW-DF2, optB88-vdW, BEEF-vdW, 5 runs (16 to 43 atoms): 1,277 to 4,123 s each on 16 vCPUs (AMD EPYC, Intel Xeon).", "search over packings with the learned potential PET-MAD-S and D3 (43 atoms): 215 s on 16 vCPUs (AMD EPYC).", "single points in VASP, in rev-vdW-DF2, with spin (43 atoms): 652 s on 16 vCPUs (Intel Xeon)."]}